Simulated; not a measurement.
{"reaction": "Cu(dmap)2 + SiH2Cl2 → CuH(dmap) + SiHCl2OCH(CH2N(CH3)2)(CH3)", "what": "Exchange of ligands in the gas: dmap on Cu changes places with H on the Si of SiH2Cl2.", "abbreviations": {"dmap": "1-dimethylamino-2-propoxide, C5H12NO"}, "about": "One reaction of two uncharged molecules in the gas. The first is a precursor for atomic layer or chemical vapour deposition, a fragment of one or the product of its earlier exchanges, and the other a co-reactant, etchant, by-product or radical that it may meet. Such reactions run where doses overlap, and are only analogues of those on a surface. The reaction was listed by rule, so the same pair may react faster in another way, and its molecules may never have been made. Each is taken as a monomer, though some, such as BH3 and many of Al's, dimerise. Formulas show which atoms are joined, and no multiple bonds.", "method": {"program": "PySCF 2.15.1, in Gaussian basis sets with density fitting. Elements beyond Kr have scalar-relativistic core potentials, and lighter ones no relativity.", "search": "The learned potential OrbMol-v2 searched each molecule's shapes, conformers and spins. It sought the path from random guesses with the bonds half made, and by drawing the free molecules together, and followed each saddle down on both sides. Isomers of one complex are taken to interconvert freely.", "structures": "The lowest few forms of each molecule and the lowest path's saddles were relaxed in ωB97X-D3(BJ), in def2-TZVP with def2-SVP on C and H. So were that path's intermediates, and the reactants' complex and the deepest one where the potential binds them by over 34 kJ/mol, in one whole spin. That functional also gave the harmonic vibrations (by finite differences), the dipoles, the Mayer bond orders and the Hirshfeld charges, whose free atoms are spherical, spin-restricted Hartree–Fock ones.", "energies": "Single points on those structures in def2-TZVPD, with no counterpoise correction. ωB97M-V is the main method, and each molecule has the spin that is lowest in it. Open shells are unrestricted, and so is a singlet saddle, pair's complex or molecule with a partly filled d shell, where ωB97X-D3(BJ) finds that lower. Those states were tested for stability only in that functional, from which the others start. The d⁰ molecules of Cr, Ru and Os were tested too, unless a doubt says otherwise, but are taken as open shells only where all four functionals prefer that by 8 kJ/mol or more, since exact exchange favours it. Other singlet molecules are restricted and untested. r²SCAN has no exact exchange, and usually puts barriers too low. Spin–orbit coupling is left out, but for the levels of free O, OH and halogen atoms, which are from separate first-order PBE0 runs in our DFT code.", "thermal_terms": "Ideal gases at 1 bar, of rigid rotors with unscaled harmonic vibrations, each in one conformer. The entropy of modes under about 100 cm⁻¹ is damped by Grimme's formula. All the methods share these terms.", "rates": "Transition-state theory from the free reactants over each saddle, with Eckart's tunnelling. That is in series with their meeting, as hard spheres 5 Å across, and with the products' parting, by detailed balance with such a meeting (or for a single product, with its falling apart at kT/h). They're forward rates, in the limit of high pressure, with any complex in a steady state. An error of 10 kJ/mol changes one eightfold at 300 °C. The shared entropies' error can be tenfold too, and isn't in the spread."}, "known_errors": ["Against measurements on small molecules, ωB97M-V missed three of our five marks. Its reaction enthalpies are off by 7 kJ/mol on average (8%) in 27 cases with no transition metal, which passed, and by 20 (24%) in 14 with one, which missed. Its 16 rates of abstraction are off threefold on average, which passed. Its 12 other rates are off twentyfold, and their changes between like cases by 106%, which missed. The worst are its only two of transition metals: Ti(NMe2)4 with NH3 is ten million times too slow, for no known reason, and Fe(CO)4 with H2, which changes spin, 20,000 times too fast. Its 20 activation energies are off by 7 kJ/mol (42%), which missed. In that order CCSD(T), which lacks that Ti case, is off by 6%, 16%, elevenfold, eightfold and 21%. Four more cases have no calculated rate. Nearly all the rates are of silanes and germanes, and none is of Mo, W, Ru, Rh or Ir, nor of an exchange between centres, a silylation, an addition to an oxo or a transfer of O.", "In 47 random cases with a rate, most of them small, a separate search from other random starts gave one over ten times higher in 1 (2%), by 300,000 times, and over ten times lower in 2.", "DFT refines only the potential's lowest saddle for a stage, unless that fails. "], "molecules": {"Cu(dmap)2": {"spin": "doublet", "reacting_bonds": ["Cu–O 1.88 Å, order 0.75; summed over that group's 2 donor atoms, 1.17"], "charges_e": ["Cu +0.57"], "dipole_D": 0.18, "symmetry_number": 2}, "SiH2Cl2": {"spin": "singlet", "reacting_bonds": ["Si–H 1.47 Å, order 0.94"], "charges_e": ["Si +0.35"], "dipole_D": 1.23, "symmetry_number": 2}, "CuH(dmap)": {"spin": "doublet", "reacting_bonds": ["Cu–H 1.52 Å, order 0.94"], "charges_e": ["Cu +0.47"], "dipole_D": 4.64, "symmetry_number": 1}, "SiHCl2OCH(CH2N(CH3)2)(CH3)": {"spin": "singlet", "reacting_bonds": ["Si–O 1.64 Å, order 1.16; summed over that group's 2 donor atoms, 1.51"], "charges_e": ["Si +0.34"], "dipole_D": 7.14, "symmetry_number": 1}}, "reaction_enthalpy_at_298_K_kJ_mol": {"ωB97M-V": 11.7, "PW6B95-D3(BJ)": 13.2, "PBE0-D3(BJ)": 14.3, "r²SCAN-D4": 21.0, "range": "9.3 kJ/mol, 62% of their mean size", "signs": "agree"}, "of_which_zero_point_kJ_mol": 1.5, "reaction_entropy_at_298_K_J_mol_K": 17.9, "ωB97M-V_reaction_free_energy_at_1_bar_kJ_mol": {"100 °C": 4.7, "200 °C": 2.5, "300 °C": 0.1, "400 °C": -2.3}, "paths": [{"whole_spin": "doublet", "tries": 240, "path": "The lowest found. A lower one may exist.", "stages": [{"saddle_between": "the reactants' complex and an intermediate with both the old and the new bonds, by descents in DFT", "imaginary_mode_cm-1": "87i", "enthalpy_over_the_free_reactants_at_298_K_kJ_mol": {"ωB97M-V": -37.6, "PW6B95-D3(BJ)": -50.7, "PBE0-D3(BJ)": -42.4, "r²SCAN-D4": -34.3, "range": "16.4 kJ/mol, 40% of their mean size", "signs": "agree"}, "of_which_zero_point_kJ_mol": 11.9, "entropy_at_298_K_J_mol_K": -208.8, "parting": ["Cu–O 2.12 Å, order 0.25", "Si–H 1.58 Å, order 0.67"], "forming": ["Cu–H 1.88 Å, order 0.28", "Si–O 1.76 Å, order 0.81; summed over that group's 2 donor atoms, 1.37"], "other_bonds_between_the_two": ["Cu–Si 2.62 Å, order 0.18", "Cu–Cl 2.34 Å, order 0.55"], "charge_on_the_first_reactants_atoms_e": 0.51, "spin_on_them": 0.91, "structure_Å": "Cu 0.00 0.00 0.00; C 3.39 -1.62 1.69; H 3.90 -2.60 1.78; H 3.72 -0.97 2.51; H 3.69 -1.17 0.74; C 1.88 -1.79 1.73; H 1.56 -2.40 0.87; O 1.26 -0.52 1.62; C 1.41 -2.43 3.03; H 1.94 -1.98 3.88; H 1.56 -3.52 3.04; N -0.03 -2.11 3.20; C -0.47 -2.30 4.59; H -1.53 -2.04 4.68; H -0.33 -3.36 4.89; H 0.12 -1.64 5.25; C -0.85 -2.96 2.30; H -0.54 -2.84 1.26; H -1.90 -2.65 2.39; H -0.75 -4.01 2.61; C 0.31 -2.61 -3.10; H -0.08 -2.58 -4.13; H 1.40 -2.49 -3.13; H 0.09 -3.60 -2.67; C -0.31 -1.53 -2.22; H -1.42 -1.68 -2.23; O 0.19 -1.61 -0.92; C -0.01 -0.14 -2.77; H -0.49 0.06 -3.75; H 1.08 -0.04 -2.89; N -0.43 0.89 -1.78; C 0.28 2.16 -1.99; H -0.03 2.88 -1.23; H 0.05 2.57 -3.00; H 1.36 2.00 -1.91; C -1.89 1.11 -1.80; H -2.20 1.53 -2.77; H -2.15 1.80 -0.99; H -2.41 0.16 -1.64; Cl 1.09 0.57 4.23; Si -0.17 -0.19 2.60; H -1.39 0.10 3.41; H -1.07 -0.66 1.39; Cl -0.21 1.84 1.43"}, {"no_barrier": "On the potential the free products can fall together into an intermediate with both the old and the new bonds with no barrier. ωB97X-D3(BJ) single points at 23 places on that approach, from +10 to -84 kJ/mol over those molecules in their lowest spins, show none over 4 kJ/mol, though one between two of them wouldn't show, and that functional and basis tend to bind more than ωB97M-V does."}], "lowest_complexes_found": [{"what": "the reactants' complex", "enthalpy_over_the_free_reactants_at_298_K_kJ_mol": {"ωB97M-V": -68.8, "PW6B95-D3(BJ)": -69.3, "PBE0-D3(BJ)": -67.0, "r²SCAN-D4": -58.9, "range": "10.4 kJ/mol, 16% of their mean size", "signs": "agree"}, "entropy_at_298_K_J_mol_K": -185.4, "parting": ["Cu–O 2.01 Å, order 0.40; summed over that group's 2 donor atoms, 0.80", "Si–H 1.47 Å, order 0.92"], "forming": ["Cu–H 3.44 Å, order 0.00", "Si–O 1.88 Å, order 0.59"], "other_bonds_between_the_two": ["Cu–Cl 2.66 Å, order 0.25"], "charge_on_the_first_reactants_atoms_e": 0.33, "spin_on_them": 0.99}, {"what": "an intermediate with both the old and the new bonds", "enthalpy_over_the_free_reactants_at_298_K_kJ_mol": {"ωB97M-V": -49.9, "PW6B95-D3(BJ)": -62.9, "PBE0-D3(BJ)": -56.6, "r²SCAN-D4": -49.0, "range": "13.9 kJ/mol, 25% of their mean size", "signs": "agree"}, "entropy_at_298_K_J_mol_K": -197.9, "parting": ["Cu–O 2.31 Å, order 0.10", "Si–H 1.66 Å, order 0.45"], "forming": ["Cu–H 1.64 Å, order 0.47", "Si–O 1.74 Å, order 0.92; summed over that group's 2 donor atoms, 1.48"], "other_bonds_between_the_two": ["Cu–Si 2.58 Å, order 0.32", "Cu–Cl 2.37 Å, order 0.50"], "charge_on_the_first_reactants_atoms_e": 0.43, "spin_on_them": 0.82}]}], "rates": {"°C": [100, 200, 300, 400], "log10_rate_constant_cm3_per_molecule_and_s": {"ωB97M-V": [-12.1, -13.1, -13.7, -14.1], "PW6B95-D3(BJ)": [-10.7, -11.6, -12.5, -13.1], "PBE0-D3(BJ)": [-11.5, -12.5, -13.2, -13.7], "r²SCAN-D4": [-12.6, -13.4, -14.0, -14.3], "range": [1.9, 1.8, 1.5, 1.2]}, "ωB97M-V_log10_chance_per_collision": [-2.5, -3.5, -4.2, -4.6], "ωB97M-V_limited_at_300_°C_by": "a saddle", "ωB97M-V_tunnelling_factor_at_the_highest_saddle": [1.0, 1.0, 1.0, 1.0]}, "doubts": ["Some of these results are doubtful; see the notes after them."], "notes_on_the_results": {"doubts": ["Its highest saddle lies below the free reactants in electronic energy, where transition-state theory overstates the rate. No barrier was sought on the way into the complex before it."]}, "run_times": ["search over shapes, conformers and spins, with the learned potential OrbMol-v2 (39 atoms): 197 s on 16 vCPUs (AMD EPYC).", "ωB97X-D3(BJ) relaxations and vibrations, and single points in four functionals, in PySCF (39 atoms): 6,426 s on 32 vCPUs (AMD EPYC).", "search over shapes, conformers and spins, with the learned potential OrbMol-v2, 3 runs (5 to 23 atoms): 13 to 187 s each on 4 vCPUs (AMD EPYC, Intel Xeon).", "ωB97X-D3(BJ) relaxations and vibrations, and single points in four functionals, in PySCF (5 atoms): 66 s on 4 vCPUs (AMD EPYC).", "ωB97X-D3(BJ) relaxations and vibrations, and single points in four functionals, in PySCF (21 atoms): 2,581 s on 8 vCPUs (AMD EPYC).", "ωB97X-D3(BJ) relaxations and vibrations, and single points in four functionals, in PySCF (23 atoms): 2,184 s on 16 vCPUs (Intel Xeon).", "search for a reaction's path, with the learned potential OrbMol-v2 (44 atoms): 6,935 s on 16 vCPUs (AMD EPYC).", "ωB97X-D3(BJ) saddle search and vibrations, and single points in four functionals, in PySCF (44 atoms): 58,192 s on 32 vCPUs (AMD EPYC).", "ωB97X-D3(BJ) single points along a path, in PySCF (44 atoms): 12,593 s on 32 vCPUs (AMD EPYC).", "ωB97X-D3(BJ) relaxation of a complex, its vibrations, and single points in four functionals, in PySCF, 2 runs (44 atoms): 24,167 to 33,729 s each on 32 vCPUs (AMD EPYC).", "search for a reaction's path, with the learned potential OrbMol-v2 (44 atoms): 4,995 s on 32 vCPUs (AMD EPYC)."]}